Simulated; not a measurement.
{"material": "P4/mbm Ta₃B₂(100) on Pnma Sb₂Se₃(100)", "family": "metals on semiconductors and insulators", "design": {"substrate": "Sb2Se3", "film": "Ta3B2", "fit": 1}, "method": "One abrupt interface between two stoichiometric slabs in vacuum, at 0 K, with the film strained to the substrate. Indices are on the axes of each space group's standard setting. Each crystal was relaxed beforehand in r²SCAN+rVV10 in VASP. The learned potential PET-MAD ranked its faces and endings, and with D3 chose the arrangement, and but for magnetic metals and some other magnets set the film's thinning and inner displacements and each slab's far face, which DFT holds as they are. r²SCAN+rVV10 in our DFT code (PAW, 480 eV, dipole correction) relaxed up to 6 Å on each side of the interface, and the same atoms of each slab alone, for up to three pairs of endings. The values are those of the pair with the highest work of separation less the cost of its two cuts, which is the potential's less what the bare slabs gain in DFT. Band edges are those of the unstrained bulk crystals in HSE06, plus any spin–orbit shift from r²SCAN in VASP, lined up by the atoms' potentials in each slab's middle, and followed to the interface along any field there.", "check_against_measurements": {"summary": "The barriers were compared with published measurements on 249 pairs, whatever face was measured and with a pair's two barriers related by its measured gap, and were 0.45 eV off for electrons and 0.53 for holes (root mean square), with the largest misses on wide gaps. Their differences between two substrates under one metal beat predicting none, though for electrons only narrowly without the gaps of over 5 eV, but those between two metals on one substrate didn't: they were 0.44 eV off against 0.38, though 70% of those measured at 0.2 eV or more had the right sign. The works were compared with those of 62 pairs, mostly from liquid drops on ceramics or glass and then raised by 28% (the median by which the solid metals' calculated surface energies exceed their liquids' measured surface tensions), and were 0.76 J/m² too high on average, most of all on nitrides, SiC and diamond, and their differences were worse than predicting none (1.04 against 0.54 J/m²). The dipole is unchecked. Where two metals' barriers were calculated to differ by 0.65 eV or more, the measured difference was typically a third of that, so a ranking of metals is the calculation's, and may not hold in real contacts. The 25 electron barriers that were calculated at 0.6 eV or less, with 1.5 eV or more for holes, were 0.5 eV too low on average. About a fifth of the library was added after this comparison: most of its magnets, ordered alloys and semimetals, every crystal of over 24 atoms, and those with Pr, Nd or a noble gas. Eleven electron barriers with those metals, seven of them Cr's, were then 0.77 eV off, or 0.43 without Cr on BN, which was 2.2 eV too low. Three more were stopped unfinished.", "properties": {"electron barrier": {"bar": "missed, with an error in a change of substrate of 0.63 eV, against a bar of 0.40 and 1.31 for predicting no change", "least_change_taken_as_resolved": "0.65 eV"}, "hole barrier": {"bar": "missed, with an error in a change of substrate of 0.80 eV, against a bar of 0.40 and 1.71 for predicting no change", "least_change_taken_as_resolved": "0.8 eV"}}, "failed": {"a barrier's change between two metals on one substrate": "an error of 0.44 eV, against a bar of 0.40 and 0.38 for predicting no change", "work of separation": "an error in a change of 1.04 J/m², against a bar of 0.45 and 0.54 for predicting no change"}}, "known_limit": "Against measurements of liquid metals on crystals with a gap, this method's works of separation did worse than predicting no change. They are those of ideal, clean faces, and can be many times the measured ones, above all on diamond, SiC and nitrides.", "warnings": ["Nothing tests how far the two crystals would react in time, or whether this interface could be grown. Other faces, endings or oxygen contents can give very different values."], "caution": "Some of these results are doubtful; see the notes after them.", "substrate": {"formula": "Sb2Se3", "space_group": "Pnma", "lattice_lengths_A": [11.993, 3.991, 11.636], "face": "(100)", "cells_in_the_ending": 1, "outer_planes_before_relaxing": "Se, SbSe at 0.9 Å, SbSe at 2.0 Å, SbSe at 3.0 Å", "on_the_relaxed_bare_face": "each element's outermost atom lies at a depth of 0.0 Å for Se and 0.9 Å for Sb", "hse06_gap_eV": 1.34, "r2scan_rvv10_gap_without_spin_orbit_coupling_eV": 1.12, "spin_orbit_coupling_included": true, "bare_ionisation_energy_eV": 5.47, "bare_electron_affinity_eV": 4.13}, "film": {"formula": "Ta3B2", "space_group": "P4/mbm", "lattice_lengths_A": [6.169, 6.169, 3.28], "face": "(100)", "cells_in_the_ending": 1, "outer_planes_before_relaxing": "Ta, B at 0.7 Å, Ta at 1.1 Å, Ta at 2.0 Å", "on_the_relaxed_bare_face": "each element's outermost atom lies at a depth of 0.0 Å for Ta and 0.8 Å for B", "note": "The lattice lengths are the unstrained crystal's, and the bare levels the strained film's.", "bare_work_function_eV": 3.61}, "fit": "7 cells of Ta₃B₂(100) on 3 of Sb₂Se₃(100), with [013] along [010], in 139.3 Å² and 260 atoms; the film is strained by +3.1% and −4.6% in the plane and +0.5% along its normal", "values": {"electron_barrier_eV": 1.0, "hole_barrier_eV": 0.34, "work_of_separation_J_per_m2": 2.72, "shortest_distance_across_A": 2.12, "interface_dipole_eV": -1.53}, "standard_errors": {"work_of_separation_J_per_m2": 0.19, "electron_barrier_eV": 0.34, "hole_barrier_eV": 0.34, "interface_dipole_eV": 0.65, "shortest_distance_across_A": 0.02}, "definitions": {"electron_barrier_eV": "The substrate's conduction edge less the Fermi level.", "hole_barrier_eV": "The Fermi level less the substrate's valence edge.", "work_of_separation_J_per_m2": "The energy to part the interface into two relaxed slabs, with the film still strained.", "shortest_distance_across_A": "The shortest distance between an atom of the substrate and one of the film.", "interface_dipole_eV": "How far joining raises the film's levels against the substrate's, from where a common vacuum level puts them.", "standard_errors": "Rough allowances for tied endings, a field in a slab, charge in r²SCAN's bands or a semimetal's gap on the k-mesh. They aren't statistical, and leave out the method's own error."}, "search": ["the learned potential PET-MAD, with D3's dispersion, relaxed 48 placings of 3 pairs of endings, and has a work of separation of 2.75 J/m² for this one", "Sb₂Se₃ ends, before relaxing and in one cell of its face, in Se, SbSe at 0.9 Å, SbSe at 2.0 Å, SbSe at 3.0 Å", "Ta₃B₂ ends, before relaxing and in one cell of its face, in Ta, B at 0.7 Å, Ta at 1.1 Å, Ta at 2.0 Å"], "other_endings": ["in the same DFT with Ta₃B₂ ending in Ta, B at 0.4 Å, Ta at 1.1 Å, B at 1.8 Å, which ranks 0.09 J/m² behind: electron barrier 0.31 eV, hole barrier 1.03 eV, dipole −0.23 eV and work of separation 2.34 J/m², with a bare work function of 4.22 eV for Ta₃B₂ and B–Se nearest across (its joined cell's furthest atom, of Se, moved 2.75 Å; less sure, for a rearranged joined cell and the start of a reaction or of mixing)", "in the same DFT with Ta₃B₂ ending in B, Ta at 0.4 Å, Ta at 1.3 Å, B at 1.7 Å, which ranks 0.70 J/m² behind: electron barrier 0.74 eV, hole barrier 0.61 eV, dipole −0.20 eV and work of separation 2.01 J/m², with a bare work function of 4.67 eV for Ta₃B₂ and B–Se nearest across (its joined cell's furthest atom, of Se, moved 2.40 Å; less sure, for a rearranged joined cell and the start of a reaction or of mixing)", "another pair of endings ties with the first, in this ranking or in the potential's alone, so its values could have come first"], "bonding": "shortest distance across 2.12 Å (B–Se, the film's atom first); contacts within 1.17 times their covalent radii and 0.7 Å of both atoms' shortest: B–Se 0.7 per nm² at 2.12 Å, B–Sb 3.6 per nm² at 2.27–2.52 Å, Ta–Se 14.4 per nm² at 2.49–2.88 Å, Ta–Sb 7.2 per nm² at 2.74–3.18 Å", "structure": {"cell_A": [[-11.974, 0.0, 0.0], [-3.991, -11.636, 0.0], [0.0, 0.0, 50.4]], "symbols": "Se Sb Se Se Sb Sb Se Se Sb Se Se Sb Se Se Sb Sb Se Se Sb Se Se Sb Se Se Sb Sb Se Se Sb Se Se Sb Se Se Sb Sb Se Se Sb Se Se Sb Se Se Sb Sb Se Se Sb Se Se Sb Se Se Sb Sb Se Se Sb Se Se Sb Se Se Sb Sb Se Se Sb Se Se Sb Se Se Sb Sb Se Se Sb Se Se Sb Se Se Sb Sb Se Se Sb Se Se Sb Se Se Sb Sb Se Se Sb Se Se Sb Se Se Sb Sb Se Se Sb Se Se Sb Se Se Sb Sb Se Se Sb Se B Ta Ta B Ta B Ta Ta B Ta B Ta Ta B Ta B Ta Ta B Ta B Ta Ta B Ta B Ta Ta B Ta B Ta Ta B Ta B Ta Ta B Ta B Ta Ta B Ta B Ta Ta B Ta B Ta Ta B Ta B Ta Ta B Ta B Ta Ta B Ta B Ta Ta B Ta B Ta Ta B Ta B Ta Ta B Ta B Ta Ta B Ta B Ta Ta B Ta B Ta Ta B Ta B Ta Ta B Ta B Ta Ta B Ta B Ta Ta B Ta B Ta Ta B Ta B Ta Ta B Ta B Ta Ta B Ta B Ta Ta B Ta B Ta Ta B Ta B Ta Ta B Ta", "substrate_atoms": 120, "positions_from_the_learned_potential_A": [[-10.98, -9.42, 6.97], [-8.99, -11.11, 7.84], [-8.99, -6.36, 7.79], [-10.98, -1.55, 8.97], [-10.98, -7.59, 9.03], [-8.99, -3.76, 9.95], [-8.98, -10.14, 10.22], [-10.98, -5.22, 11.05], [-10.98, -0.42, 11.3], [-8.98, -2.25, 12.12], [-10.98, -8.07, 13.08], [-8.98, -6.26, 13.86], [-8.98, -11.0, 14.07], [-10.98, -4.33, 14.96], [-10.98, -9.64, 15.24], [-8.98, -2.0, 15.96], [-8.98, -7.3, 16.24], [-10.98, -0.63, 17.13], [-10.98, -5.38, 17.34], [-8.98, -3.57, 18.12], [-10.98, -9.39, 19.07], [-8.98, -11.2, 19.85], [-8.98, -6.45, 20.06], [-10.98, -1.49, 20.95], [-10.98, -7.81, 21.23], [-8.98, -3.82, 21.95], [-8.98, -10.15, 22.23], [-10.98, -5.18, 23.12], [-10.98, -0.44, 23.34], [-8.98, -2.25, 24.11], [-10.32, -8.05, 26.21], [-9.47, -6.27, 27.99], [-9.4, -11.49, 26.66], [-11.29, -4.48, 27.81], [-11.08, -9.82, 27.99], [-7.43, -2.56, 26.77], [-8.58, -9.52, 29.91], [-14.43, -10.97, 30.9], [-10.45, -6.56, 31.11], [-8.61, -4.11, 30.49], [-6.99, -9.42, 6.97], [-5.0, -11.11, 7.84], [-5.0, -6.36, 7.79], [-6.99, -1.55, 8.97], [-6.99, -7.59, 9.03], [-4.99, -3.76, 9.95], [-4.99, -10.14, 10.22], [-6.99, -5.22, 11.05], [-6.99, -0.42, 11.3], [-4.99, -2.25, 12.12], [-6.99, -8.07, 13.08], [-4.99, -6.26, 13.86], [-4.99, -11.0, 14.07], [-6.99, -4.33, 14.96], [-6.99, -9.64, 15.24], [-4.99, -2.0, 15.96], [-4.99, -7.3, 16.24], [-6.99, -0.63, 17.13], [-6.99, -5.38, 17.34], [-4.99, -3.57, 18.12], [-6.99, -9.39, 19.07], [-4.99, -11.2, 19.85], [-4.99, -6.45, 20.06], [-6.99, -1.49, 20.95], [-6.99, -7.81, 21.23], [-4.99, -3.82, 21.95], [-4.99, -10.15, 22.23], [-6.99, -5.18, 23.12], [-6.99, -0.44, 23.34], [-4.99, -2.25, 24.11], [-6.77, -8.39, 24.64], [-4.82, -6.56, 25.55], [-5.15, -11.4, 26.66], [-7.64, -5.12, 26.53], [-6.96, -9.52, 26.91], [-5.17, -1.85, 28.36], [-5.31, -7.52, 27.97], [-6.75, -1.08, 30.48], [-5.43, -8.17, 30.89], [-4.98, -4.52, 29.81], [-14.97, -9.42, 6.97], [-12.98, -11.11, 7.84], [-12.98, -6.36, 7.79], [-2.99, -1.55, 8.97], [-3.0, -7.59, 9.03], [-12.98, -3.76, 9.95], [-12.97, -10.14, 10.22], [-3.0, -5.22, 11.05], [-3.0, -0.42, 11.3], [-1.0, -2.25, 12.12], [-2.99, -8.07, 13.08], [-12.97, -6.26, 13.86], [-12.97, -11.0, 14.07], [-2.99, -4.33, 14.96], [-14.97, -9.64, 15.24], [-1.0, -2.0, 15.96], [-12.97, -7.3, 16.24], [-2.99, -0.63, 17.13], [-2.99, -5.38, 17.34], [-12.97, -3.57, 18.12], [-14.97, -9.39, 19.07], [-12.97, -11.2, 19.85], [-12.97, -6.45, 20.06], [-2.99, -1.49, 20.95], [-2.99, -7.81, 21.23], [-12.97, -3.82, 21.95], [-12.97, -10.15, 22.23], [-2.99, -5.18, 23.12], [-2.99, -0.44, 23.34], [-1.0, -2.25, 24.11], [-2.87, -8.35, 25.38], [-13.12, -6.18, 26.89], [-13.04, -11.02, 26.6], [-3.06, -4.58, 26.98], [-3.42, -9.58, 27.64], [-9.68, -1.44, 28.13], [-13.23, -7.88, 29.18], [-2.64, -1.01, 30.54], [-13.51, -4.81, 31.06], [-11.54, -2.51, 30.48], [-4.75, -1.21, 43.43], [-4.19, -3.37, 43.23], [-2.56, -0.86, 42.46], [-6.41, -3.59, 41.91], [-5.09, -1.68, 41.24], [-7.73, -11.37, 40.66], [-4.78, -4.12, 40.17], [-3.05, -1.6, 39.29], [-5.45, -2.22, 38.84], [-7.37, -10.81, 38.19], [-4.72, -1.12, 37.53], [-4.25, -3.39, 37.1], [-2.54, -0.89, 36.18], [-6.43, -3.61, 35.79], [-5.06, -1.64, 35.16], [-7.73, -11.36, 34.36], [-4.77, -4.13, 34.04], [-3.09, -1.61, 33.09], [-5.44, -2.23, 33.07], [-7.31, -10.57, 31.83], [-8.17, -6.19, 43.43], [-7.61, -8.36, 43.23], [-5.99, -5.85, 42.46], [-9.83, -8.58, 41.91], [-8.51, -6.66, 41.24], [-7.16, -4.72, 40.66], [-8.2, -9.11, 40.17], [-6.48, -6.59, 39.29], [-8.88, -7.21, 38.84], [-6.8, -4.16, 38.19], [-8.14, -6.1, 37.53], [-7.68, -8.37, 37.09], [-5.97, -5.88, 36.2], [-9.86, -8.59, 35.74], [-8.53, -6.61, 35.08], [-7.17, -4.72, 34.49], [-8.24, -9.08, 34.01], [-6.5, -6.53, 33.14], [-8.96, -7.18, 32.85], [-6.45, -3.57, 31.63], [-1.9, -2.87, 43.43], [-13.31, -5.04, 43.23], [-11.69, -2.53, 42.46], [-3.56, -5.25, 41.91], [-2.23, -3.34, 41.24], [-0.89, -1.4, 40.66], [-13.9, -5.78, 40.17], [-12.18, -3.26, 39.29], [-2.6, -3.88, 38.84], [-0.53, -0.84, 38.19], [-1.87, -2.78, 37.53], [-13.38, -5.05, 37.08], [-11.68, -2.56, 36.19], [-3.57, -5.27, 35.76], [-2.2, -3.33, 35.09], [-0.91, -1.39, 34.36], [-13.91, -5.8, 33.97], [-12.1, -3.21, 33.08], [-2.68, -3.91, 32.89], [-0.45, -0.68, 31.87], [-5.32, -7.85, 43.43], [-4.76, -10.02, 43.23], [-3.13, -7.51, 42.46], [-6.98, -10.24, 41.91], [-5.66, -8.33, 41.24], [-4.31, -6.38, 40.66], [-5.35, -10.77, 40.17], [-3.62, -8.25, 39.29], [-6.02, -8.87, 38.84], [-3.95, -5.82, 38.19], [-5.29, -7.77, 37.53], [-4.82, -10.04, 37.09], [-3.11, -7.55, 36.18], [-7.0, -10.25, 35.75], [-5.65, -8.29, 35.11], [-4.33, -6.4, 34.37], [-5.34, -10.76, 34.01], [-3.61, -8.25, 33.13], [-6.12, -8.87, 32.95], [-4.1, -5.7, 31.84], [-11.59, -11.18, 43.43], [-7.04, -1.71, 43.23], [-9.41, -10.84, 42.46], [-9.26, -1.93, 41.91], [-7.94, -0.01, 41.24], [-10.59, -9.71, 40.66], [-7.63, -2.46, 40.17], [-9.9, -11.57, 39.29], [-8.31, -0.56, 38.84], [-10.22, -9.15, 38.19], [-11.56, -11.09, 37.53], [-7.11, -1.73, 37.11], [-9.39, -10.84, 36.19], [-9.28, -1.95, 35.78], [-11.9, -11.63, 35.13], [-10.59, -9.72, 34.38], [-7.63, -2.48, 34.06], [-9.89, -11.63, 33.07], [-8.34, -0.59, 33.07], [-10.11, -9.16, 31.88], [-11.02, -4.53, 43.43], [-10.46, -6.7, 43.23], [-8.84, -4.19, 42.46], [-12.68, -6.91, 41.91], [-11.36, -5.0, 41.24], [-10.02, -3.06, 40.66], [-11.05, -7.44, 40.17], [-9.33, -4.93, 39.29], [-11.73, -5.55, 38.84], [-9.65, -2.5, 38.19], [-10.99, -4.44, 37.53], [-10.54, -6.71, 37.07], [-8.84, -4.22, 36.21], [-12.7, -6.93, 35.73], [-11.34, -4.99, 35.05], [-10.03, -3.08, 34.49], [-11.09, -7.45, 33.97], [-9.25, -4.8, 33.04], [-11.8, -5.53, 32.77], [-9.17, -1.71, 31.35], [-14.45, -9.52, 43.43], [-9.89, -0.05, 43.23], [-12.26, -9.17, 42.46], [-0.14, -0.26, 41.91], [-14.78, -9.99, 41.24], [-13.44, -8.05, 40.66], [-10.48, -0.8, 40.17], [-12.75, -9.91, 39.29], [-15.15, -10.53, 38.84], [-13.07, -7.49, 38.19], [-14.41, -9.43, 37.53], [-9.96, -0.06, 37.09], [-12.24, -9.2, 36.18], [-0.15, -0.29, 35.75], [-14.74, -9.99, 35.09], [-13.44, -8.07, 34.35], [-10.48, -0.85, 34.07], [-12.76, -9.99, 33.01], [-15.18, -10.58, 32.87], [-13.09, -7.52, 31.74]], "relaxed_positions_A": [[-10.98, -9.42, 6.97], [-8.99, -11.11, 7.84], [-8.99, -6.36, 7.79], [-10.98, -1.55, 8.97], [-10.98, -7.59, 9.03], [-8.99, -3.76, 9.95], [-8.98, -10.14, 10.22], [-10.98, -5.22, 11.05], [-10.98, -0.42, 11.3], [-8.98, -2.25, 12.12], [-10.98, -8.07, 13.08], [-8.98, -6.26, 13.86], [-8.98, -11.0, 14.07], [-10.98, -4.33, 14.96], [-10.98, -9.64, 15.24], [-8.98, -2.0, 15.96], [-8.98, -7.3, 16.24], [-10.98, -0.63, 17.13], [-10.98, -5.38, 17.34], [-8.98, -3.57, 18.12], [-10.98, -9.39, 19.07], [-8.98, -11.2, 19.85], [-8.98, -6.45, 20.06], [-10.98, -1.49, 20.95], [-10.98, -7.81, 21.23], [-8.98, -3.82, 21.95], [-8.98, -10.15, 22.23], [-10.98, -5.18, 23.12], [-10.98, -0.44, 23.34], [-8.98, -2.25, 24.11], [-10.4, -8.1, 26.29], [-9.46, -6.27, 27.98], [-9.53, -11.56, 26.68], [-11.32, -4.5, 27.7], [-11.13, -9.9, 28.02], [-7.36, -2.64, 26.76], [-8.52, -9.46, 29.9], [-14.39, -10.8, 30.97], [-10.4, -6.59, 31.15], [-8.63, -4.05, 30.51], [-6.99, -9.42, 6.97], [-5.0, -11.11, 7.84], [-5.0, -6.36, 7.79], [-6.99, -1.55, 8.97], [-6.99, -7.59, 9.03], [-4.99, -3.76, 9.95], [-4.99, -10.14, 10.22], [-6.99, -5.22, 11.05], [-6.99, -0.42, 11.3], [-4.99, -2.25, 12.12], [-6.99, -8.07, 13.08], [-4.99, -6.26, 13.86], [-4.99, -11.0, 14.07], [-6.99, -4.33, 14.96], [-6.99, -9.64, 15.24], [-4.99, -2.0, 15.96], [-4.99, -7.3, 16.24], [-6.99, -0.63, 17.13], [-6.99, -5.38, 17.34], [-4.99, -3.57, 18.12], [-6.99, -9.39, 19.07], [-4.99, -11.2, 19.85], [-4.99, -6.45, 20.06], [-6.99, -1.49, 20.95], [-6.99, -7.81, 21.23], [-4.99, -3.82, 21.95], [-4.99, -10.15, 22.23], [-6.99, -5.18, 23.12], [-6.99, -0.44, 23.34], [-4.99, -2.25, 24.11], [-6.83, -8.37, 24.58], [-4.89, -6.59, 25.46], [-5.21, -11.36, 26.76], [-7.79, -5.19, 26.36], [-7.06, -9.47, 26.85], [-5.15, -1.89, 28.48], [-5.43, -7.51, 27.86], [-6.78, -0.87, 30.51], [-5.41, -8.08, 30.92], [-5.12, -4.6, 29.84], [-14.97, -9.42, 6.97], [-12.98, -11.11, 7.84], [-12.98, -6.36, 7.79], [-2.99, -1.55, 8.97], [-3.0, -7.59, 9.03], [-12.98, -3.76, 9.95], [-12.97, -10.14, 10.22], [-3.0, -5.22, 11.05], [-3.0, -0.42, 11.3], [-1.0, -2.25, 12.12], [-2.99, -8.07, 13.08], [-12.97, -6.26, 13.86], [-12.97, -11.0, 14.07], [-2.99, -4.33, 14.96], [-14.97, -9.64, 15.24], [-1.0, -2.0, 15.96], [-12.97, -7.3, 16.24], [-2.99, -0.63, 17.13], [-2.99, -5.38, 17.34], [-12.97, -3.57, 18.12], [-14.97, -9.39, 19.07], [-12.97, -11.2, 19.85], [-12.97, -6.45, 20.06], [-2.99, -1.49, 20.95], [-2.99, -7.81, 21.23], [-12.97, -3.82, 21.95], [-12.97, -10.15, 22.23], [-2.99, -5.18, 23.12], [-2.99, -0.44, 23.34], [-1.0, -2.25, 24.11], [-2.94, -8.39, 25.3], [-13.18, -6.19, 26.93], [-13.14, -11.06, 26.71], [-3.17, -4.66, 27.07], [-3.49, -9.56, 27.58], [-9.65, -1.6, 28.18], [-13.26, -7.89, 29.24], [-2.6, -0.96, 30.54], [-13.5, -4.82, 31.12], [-11.59, -2.54, 30.5], [-4.72, -1.21, 43.46], [-4.16, -3.38, 43.26], [-2.53, -0.87, 42.49], [-6.38, -3.59, 41.94], [-5.05, -1.68, 41.27], [-7.7, -11.37, 40.69], [-4.75, -4.12, 40.2], [-3.02, -1.6, 39.32], [-5.42, -2.22, 38.87], [-7.34, -10.81, 38.22], [-4.69, -1.12, 37.55], [-4.23, -3.39, 37.12], [-2.51, -0.88, 36.22], [-6.41, -3.62, 35.8], [-5.03, -1.64, 35.19], [-7.7, -11.36, 34.39], [-4.77, -4.12, 34.04], [-3.07, -1.6, 33.1], [-5.42, -2.21, 33.09], [-7.32, -10.56, 31.85], [-8.14, -6.19, 43.46], [-7.58, -8.36, 43.26], [-5.95, -5.85, 42.49], [-9.8, -8.58, 41.94], [-8.48, -6.67, 41.27], [-7.13, -4.72, 40.69], [-8.17, -9.11, 40.2], [-6.44, -6.59, 39.32], [-8.84, -7.21, 38.87], [-6.77, -4.16, 38.22], [-8.11, -6.11, 37.55], [-7.66, -8.37, 37.12], [-5.94, -5.87, 36.24], [-9.83, -8.59, 35.77], [-8.49, -6.62, 35.11], [-7.14, -4.74, 34.53], [-8.21, -9.08, 34.04], [-6.48, -6.53, 33.16], [-8.93, -7.2, 32.87], [-6.46, -3.28, 31.54], [-1.87, -2.87, 43.46], [-13.28, -5.04, 43.26], [-11.66, -2.53, 42.49], [-3.53, -5.25, 41.94], [-2.2, -3.34, 41.27], [-0.86, -1.4, 40.69], [-13.87, -5.78, 40.2], [-12.15, -3.27, 39.32], [-2.57, -3.89, 38.87], [-0.49, -0.84, 38.22], [-1.84, -2.78, 37.55], [-13.35, -5.05, 37.11], [-11.65, -2.56, 36.23], [-3.54, -5.27, 35.77], [-2.18, -3.32, 35.12], [-0.88, -1.39, 34.39], [-13.89, -5.81, 33.99], [-12.09, -3.19, 33.1], [-2.64, -3.88, 32.91], [-0.44, -0.65, 31.9], [-5.29, -7.86, 43.46], [-4.73, -10.02, 43.26], [-3.1, -7.51, 42.49], [-6.95, -10.24, 41.94], [-5.62, -8.33, 41.27], [-4.28, -6.39, 40.69], [-5.32, -10.77, 40.2], [-3.59, -8.25, 39.32], [-5.99, -8.87, 38.87], [-3.92, -5.83, 38.22], [-5.26, -7.77, 37.55], [-4.8, -10.03, 37.12], [-3.08, -7.54, 36.21], [-6.96, -10.25, 35.78], [-5.61, -8.29, 35.12], [-4.29, -6.39, 34.39], [-5.33, -10.77, 34.06], [-3.57, -8.24, 33.13], [-6.07, -8.87, 32.94], [-4.12, -5.63, 31.87], [-11.56, -11.18, 43.46], [-7.01, -1.71, 43.26], [-9.38, -10.84, 42.49], [-9.23, -1.93, 41.94], [-7.9, -0.02, 41.27], [-10.55, -9.71, 40.69], [-7.6, -2.46, 40.2], [-9.87, -11.58, 39.32], [-8.27, -0.56, 38.87], [-10.19, -9.15, 38.22], [-11.53, -11.09, 37.55], [-7.08, -1.73, 37.12], [-9.36, -10.85, 36.22], [-9.25, -1.97, 35.79], [-11.87, -11.63, 35.14], [-10.56, -9.73, 34.38], [-7.62, -2.5, 34.05], [-9.84, -11.63, 33.09], [-8.32, -0.61, 33.03], [-10.06, -9.2, 31.89], [-10.99, -4.53, 43.46], [-10.43, -6.7, 43.26], [-8.81, -4.19, 42.49], [-12.65, -6.92, 41.94], [-11.33, -5.0, 41.27], [-9.98, -3.06, 40.69], [-11.02, -7.45, 40.2], [-9.3, -4.93, 39.32], [-11.7, -5.55, 38.87], [-9.62, -2.5, 38.22], [-10.96, -4.44, 37.55], [-10.51, -6.71, 37.1], [-8.8, -4.22, 36.25], [-12.67, -6.93, 35.75], [-11.32, -4.99, 35.07], [-10.0, -3.1, 34.49], [-11.05, -7.46, 34.0], [-9.17, -4.82, 33.04], [-11.76, -5.54, 32.79], [-9.28, -1.68, 31.33], [-14.41, -9.52, 43.46], [-9.86, -0.05, 43.26], [-12.23, -9.18, 42.49], [-0.1, -0.27, 41.94], [-14.75, -9.99, 41.27], [-13.41, -8.05, 40.69], [-10.45, -0.8, 40.2], [-12.72, -9.91, 39.32], [-15.12, -10.54, 38.87], [-13.04, -7.49, 38.22], [-14.38, -9.43, 37.55], [-9.93, -0.07, 37.11], [-12.21, -9.2, 36.2], [-0.11, -0.29, 35.78], [-14.72, -9.98, 35.12], [-13.41, -8.07, 34.36], [-10.46, -0.87, 34.07], [-12.72, -9.96, 33.07], [-15.17, -10.59, 32.93], [-13.05, -7.54, 31.76]], "largest_force_eV_per_A": 0.076}, "notes_on_the_results": {"warnings": ["The joined cell has rearranged, moving an atom of Sb in Sb₂Se₃ by 3.5 Å, and another search could end elsewhere.", "The crystals have begun to react or mix, and the values include that. These atoms have lost at least half of their shortest bonds to their own crystal, and are bonded to the other: 1 Se of Sb₂Se₃ (from Sb to B), 3 Sb of Sb₂Se₃ (from Se to B), 3 Se of Sb₂Se₃ (from Sb to Ta) and 1 Ta of Ta₃B₂ (from Ta to Se)."]}, "run_times": ["structure search with the learned potential PET-MAD and D3 (260 atoms): 836 s on 16 vCPUs (AMD EPYC).", "r²SCAN+rVV10 potentials and edges of a bulk crystal in our DFT code (20 atoms): 27 s on 16 vCPUs (AMD EPYC).", "HSE06 band edges of a bulk crystal in our DFT code (20 atoms): 43 s on 16 vCPUs (AMD EPYC).", "r²SCAN+rVV10 relaxation of a slab in our DFT code, 8 runs (120 to 260 atoms): 102 to 3,630 s each on 16 vCPUs (AMD EPYC, Intel Xeon).", "r²SCAN+rVV10 single point of a slab in our DFT code, 3 runs (260 atoms): 938 to 1,108 s each on 60 vCPUs (AMD EPYC, Intel Xeon).", "r²SCAN+rVV10 single point of a slab in our DFT code, 4 runs (120 to 140 atoms): 179 to 662 s each on 16 vCPUs (Intel Xeon)."]}